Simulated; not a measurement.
{"material": "F-43m InP(100) on Fm-3m MgO(100)", "family": "junctions of semiconductors and insulators", "design": {"substrate": "MgO", "film": "InP", "fit": 1}, "method": "One abrupt interface between two stoichiometric slabs in vacuum, at 0 K, with the film strained to the substrate. Indices are on the axes of each space group's standard setting. Each crystal was relaxed beforehand in r²SCAN+rVV10 in VASP. The learned potential PET-MAD ranked its faces and endings, and with D3 chose the arrangement, and but for magnetic metals and some other magnets set the film's thinning and inner displacements and each slab's far face, which DFT holds as they are. r²SCAN+rVV10 in our DFT code (PAW, 480 eV, dipole correction) relaxed up to 6 Å on each side of the interface, and the same atoms of each slab alone, for up to three pairs of endings. The values are those of the pair with the highest work of separation less the cost of its two cuts, which is the potential's less what the bare slabs gain in DFT. Band edges are those of the unstrained bulk crystals in HSE06, plus any spin–orbit shift from r²SCAN in VASP, lined up by the atoms' potentials in each slab's middle, and followed to the interface along any field there.", "check_against_measurements": {"summary": "The valence offsets were compared with published measurements on 103 pairs, whatever face was measured, and the conduction offsets on 40, many of them derived from measured gaps. They were 0.91 and 0.93 eV off (root mean square). Half of the valence offsets were within 0.38 eV, but 19 missed by over 1 eV, and the worst by 3.9 eV. Sorted afterwards, those with a face that is said to be made neutral by a partly filled plane, or with a warning of a field, did no better than predicting no change, and those with a gap of over 6 eV were about 1.2 eV off. The work and the dipole are unchecked. About a fifth of the library was added after this comparison: most of its magnets, ordered alloys and semimetals, every crystal of over 24 atoms, and those with Pr, Nd or a noble gas.", "properties": {"valence offset": {"bar": "missed, with a mean error in a change of 0.92 eV, against a bar of 0.35 and 1.76 for predicting no change", "least_change_taken_as_resolved": "0.95 eV"}, "conduction offset": {"bar": "missed, with a mean error in a change of 0.70 eV, against a bar of 0.35 and 1.42 for predicting no change", "least_change_taken_as_resolved": "0.95 eV"}}}, "known_limit": "Our DFT code often warns that a k-mesh, which is shifted off Γ, lacks the crystal's symmetry. For 107 bulk crystals with that warning, the HSE06 gaps were within 0.1 eV of VASP's. Its effect on the slabs is untested.", "warnings": ["Nothing tests how far the two crystals would react in time, or whether this interface could be grown. Other faces, endings or oxygen contents can give very different values."], "caution": "Some of these results are doubtful; see the notes after them.", "substrate": {"formula": "MgO", "space_group": "Fm-3m", "lattice_lengths_A": [4.185, 4.185, 4.185], "face": "(100)", "cells_in_the_ending": 1, "outer_planes_before_relaxing": "MgO, MgO at 2.1 Å", "on_the_relaxed_bare_face": "each element's outermost atom lies at a depth of 0.0 Å for O and 0.0 Å for Mg", "hse06_gap_eV": 6.69, "r2scan_rvv10_gap_without_spin_orbit_coupling_eV": 5.78, "spin_orbit_coupling_included": false, "bare_ionisation_energy_eV": 6.3, "bare_electron_affinity_eV": -0.39}, "film": {"formula": "InP", "space_group": "F-43m", "lattice_lengths_A": [5.886, 5.886, 5.886], "face": "(100)", "cells_in_the_ending": 2, "outer_planes_before_relaxing": "In, P₂ at 1.5 Å, In₂ at 2.9 Å", "on_the_relaxed_bare_face": "each element's outermost atom lies at a depth of 0.0 Å for In and 0.2 Å for P", "note": "The lattice lengths are the unstrained crystal's, and the bare levels the strained film's.", "hse06_gap_eV": 1.38, "r2scan_rvv10_gap_without_spin_orbit_coupling_eV": 1.06, "spin_orbit_coupling_included": true, "bare_ionisation_energy_eV": 5.17, "bare_electron_affinity_eV": 3.79}, "fit": "2 cells of InP(100) on 4 of MgO(100), with [001] along [011], in 35.0 Å² and 104 atoms; the film is strained by +0.5% and +0.5% in the plane and −0.7% along its normal", "values": {"valence_offset_eV": 2.35, "conduction_offset_eV": -2.96, "work_of_separation_J_per_m2": 0.7, "shortest_distance_across_A": 2.27, "interface_dipole_eV": 1.22, "alignment": "straddling (type I), with the lower conduction edge in InP and the higher valence edge in InP"}, "standard_errors": {}, "definitions": {"valence_offset_eV": "The film's valence edge less the substrate's.", "conduction_offset_eV": "The film's conduction edge less the substrate's.", "work_of_separation_J_per_m2": "The energy to part the interface into two relaxed slabs, with the film still strained.", "shortest_distance_across_A": "The shortest distance between an atom of the substrate and one of the film.", "interface_dipole_eV": "How far joining raises the film's levels against the substrate's, from where a common vacuum level puts them."}, "search": ["the learned potential PET-MAD, with D3's dispersion, relaxed 32 placings of 2 pairs of endings, and has a work of separation of 0.81 J/m² for this one", "MgO ends, before relaxing and in one cell of its face, in MgO, MgO at 2.1 Å", "InP(100) is made neutral by a partly filled outer plane, and ends, before relaxing and in 2 cells of its face, in In, P₂ at 1.5 Å, In₂ at 2.9 Å"], "other_endings": ["in the same DFT with InP ending in P, In₂ at 1.5 Å, P₂ at 2.9 Å, which ranks 0.78 J/m² behind: valence offset +0.01 eV, conduction offset −5.30 eV, dipole +0.30 eV and work of separation 0.26 J/m², with a bare ionisation energy of 6.59 eV for InP and P–Mg nearest across (its joined cell's furthest atom, of P, moved 0.77 Å; less sure, for states deep in a bare slab's gap)"], "bonding": "shortest distance across 2.27 Å (In–O, the film's atom first); contacts within 1.17 times their covalent radii and 0.7 Å of both atoms' shortest: In–O 2.9 per nm² at 2.27 Å", "structure": {"cell_A": [[5.918, 0.0, 0.0], [0.0, 5.918, 0.0], [0.0, 0.0, 53.76]], "symbols": "Mg O Mg O Mg O Mg O Mg O Mg O Mg O Mg O Mg O Mg O Mg O Mg O Mg O Mg O Mg O Mg O Mg O Mg O Mg O Mg O Mg O Mg O Mg O Mg O Mg O Mg O Mg O Mg O Mg O Mg O Mg O Mg O Mg O Mg O Mg O Mg O In P P In In P P In In P P In In P P In In P P In In P P In In P P In In P P In", "substrate_atoms": 72, "positions_from_the_learned_potential_A": [[5.92, 5.92, 6.64], [1.48, 1.48, 6.62], [1.48, 1.48, 8.73], [5.92, 5.92, 8.74], [2.96, 2.96, 10.82], [1.48, 1.48, 10.84], [1.48, 1.48, 12.92], [0.0, 2.96, 12.92], [0.0, 0.0, 15.01], [1.48, 1.48, 15.01], [1.48, 1.48, 17.11], [2.96, 0.0, 17.11], [0.0, 0.0, 19.21], [1.48, 1.48, 19.18], [1.48, 1.48, 21.3], [0.01, 0.01, 21.28], [5.88, 5.88, 23.49], [1.48, 1.48, 23.56], [5.92, 2.96, 6.64], [1.48, 4.44, 6.62], [1.48, 4.44, 8.73], [5.92, 2.96, 8.74], [2.96, 5.92, 10.82], [1.48, 4.44, 10.84], [1.48, 4.44, 12.92], [0.0, 5.92, 12.92], [0.0, 2.96, 15.01], [1.48, 4.44, 15.01], [1.48, 4.44, 17.11], [2.96, 2.96, 17.11], [0.0, 2.96, 19.21], [1.48, 4.44, 19.18], [1.48, 4.44, 21.31], [0.01, 2.95, 21.28], [5.89, 2.99, 23.35], [1.48, 4.44, 23.36], [2.96, 5.92, 6.64], [4.44, 1.48, 6.62], [4.44, 1.48, 8.73], [2.96, 5.92, 8.74], [5.92, 2.96, 10.82], [4.44, 1.48, 10.84], [4.44, 1.48, 12.92], [2.96, 2.96, 12.92], [2.96, 0.0, 15.01], [4.44, 1.48, 15.01], [4.44, 1.48, 17.11], [5.92, 0.0, 17.11], [2.96, 0.0, 19.21], [4.44, 1.48, 19.18], [4.44, 1.48, 21.31], [2.95, 0.01, 21.28], [3.0, 5.88, 23.35], [4.44, 1.48, 23.36], [2.96, 2.96, 6.64], [4.44, 4.44, 6.62], [4.44, 4.44, 8.73], [2.96, 2.96, 8.74], [5.92, 5.92, 10.82], [4.44, 4.44, 10.84], [4.44, 4.44, 12.92], [2.96, 5.92, 12.92], [2.96, 2.96, 15.01], [4.44, 4.44, 15.01], [4.44, 4.44, 17.11], [5.92, 2.96, 17.11], [2.96, 2.96, 19.21], [4.44, 4.44, 19.19], [4.44, 4.44, 21.28], [2.95, 2.95, 21.28], [3.0, 3.0, 23.49], [4.44, 4.44, 23.31], [4.43, 4.44, 47.14], [2.75, 0.21, 46.94], [0.2, 2.76, 46.94], [4.43, 1.49, 45.4], [1.47, 4.45, 45.4], [2.96, 2.97, 43.92], [5.91, 0.0, 43.92], [4.43, 4.44, 42.46], [1.47, 1.49, 42.46], [2.95, 0.01, 41.0], [5.91, 2.97, 41.0], [4.43, 1.49, 39.54], [1.47, 4.44, 39.54], [2.95, 2.97, 38.08], [5.91, 0.01, 38.08], [4.43, 4.44, 36.62], [1.47, 1.49, 36.62], [2.95, 0.01, 35.16], [5.91, 2.97, 35.16], [4.43, 1.49, 33.69], [1.47, 4.44, 33.69], [2.95, 2.97, 32.23], [5.91, 0.01, 32.23], [4.43, 4.44, 30.77], [1.47, 1.49, 30.77], [2.95, 0.01, 29.31], [0.0, 2.96, 29.31], [4.43, 1.49, 27.85], [1.47, 4.45, 27.85], [3.15, 3.17, 26.32], [5.71, 5.73, 26.32], [1.48, 1.48, 25.89]], "relaxed_positions_A": [[5.92, 5.92, 6.64], [1.48, 1.48, 6.62], [1.48, 1.48, 8.73], [5.92, 5.92, 8.74], [2.96, 2.96, 10.82], [1.48, 1.48, 10.84], [1.48, 1.48, 12.92], [0.0, 2.96, 12.92], [0.0, 0.0, 15.01], [1.48, 1.48, 15.01], [1.48, 1.48, 17.11], [2.96, 0.0, 17.11], [0.0, 0.0, 19.21], [1.48, 1.48, 19.2], [1.48, 1.48, 21.28], [0.01, 0.01, 21.31], [5.87, 5.88, 23.49], [1.48, 1.48, 23.63], [5.92, 2.96, 6.64], [1.48, 4.44, 6.62], [1.48, 4.44, 8.73], [5.92, 2.96, 8.74], [2.96, 5.92, 10.82], [1.48, 4.44, 10.84], [1.48, 4.44, 12.92], [0.0, 5.92, 12.92], [0.0, 2.96, 15.01], [1.48, 4.44, 15.01], [1.48, 4.44, 17.11], [2.96, 2.96, 17.11], [0.0, 2.96, 19.2], [1.48, 4.44, 19.21], [1.48, 4.44, 21.32], [0.01, 2.94, 21.3], [5.88, 3.0, 23.36], [1.48, 4.44, 23.4], [2.96, 5.92, 6.64], [4.44, 1.48, 6.62], [4.44, 1.48, 8.73], [2.96, 5.92, 8.74], [5.92, 2.96, 10.82], [4.44, 1.48, 10.84], [4.44, 1.48, 12.92], [2.96, 2.96, 12.92], [2.96, 0.0, 15.01], [4.44, 1.48, 15.01], [4.44, 1.48, 17.11], [5.92, 0.0, 17.11], [2.96, 0.0, 19.2], [4.44, 1.48, 19.21], [4.44, 1.48, 21.32], [2.94, 0.01, 21.3], [3.0, 5.88, 23.36], [4.44, 1.48, 23.4], [2.96, 2.96, 6.64], [4.44, 4.44, 6.62], [4.44, 4.44, 8.73], [2.96, 2.96, 8.74], [5.92, 5.92, 10.82], [4.44, 4.44, 10.84], [4.44, 4.44, 12.92], [2.96, 5.92, 12.92], [2.96, 2.96, 15.01], [4.44, 4.44, 15.01], [4.44, 4.44, 17.11], [5.92, 2.96, 17.11], [2.96, 2.96, 19.21], [4.44, 4.44, 19.21], [4.44, 4.44, 21.3], [2.94, 2.95, 21.31], [3.0, 3.0, 23.49], [4.44, 4.44, 23.34], [4.43, 4.44, 47.22], [2.75, 0.21, 47.02], [0.2, 2.76, 47.02], [4.44, 1.48, 45.47], [1.48, 4.44, 45.48], [2.96, 2.97, 44.0], [5.91, -0.0, 44.0], [4.44, 4.44, 42.54], [1.48, 1.48, 42.54], [2.96, 0.0, 41.08], [5.92, 2.96, 41.08], [4.44, 1.48, 39.62], [1.48, 4.44, 39.62], [2.96, 2.96, 38.16], [5.92, 0.0, 38.16], [4.44, 4.44, 36.7], [1.48, 1.48, 36.7], [2.96, 0.0, 35.24], [5.92, 2.96, 35.24], [4.44, 1.48, 33.77], [1.48, 4.44, 33.77], [2.96, 2.96, 32.31], [5.92, 0.0, 32.31], [4.44, 4.44, 30.85], [1.48, 1.48, 30.85], [2.95, 0.01, 29.39], [0.0, 2.96, 29.39], [4.44, 1.48, 27.92], [1.48, 4.44, 27.92], [3.16, 3.16, 26.39], [5.72, 5.72, 26.39], [1.48, 1.48, 25.91]], "largest_force_eV_per_A": 0.006}, "notes_on_the_results": {"warnings": ["InP's bare levels, and so the dipole, are those of its partly filled plane, and may be far from a real surface's. So may the line-up, where the crystals hardly bond."]}, "run_times": ["structure search with the learned potential PET-MAD and D3 (104 atoms): 122 s on 16 vCPUs (AMD EPYC).", "r²SCAN+rVV10 potentials and edges of a bulk crystal in our DFT code, 2 runs (2 atoms): 6 to 13 s each on 16 vCPUs (Intel Xeon).", "HSE06 band edges of a bulk crystal in our DFT code, 2 runs (2 atoms): 4 to 19 s each on 16 vCPUs (AMD EPYC, Intel Xeon).", "r²SCAN+rVV10 relaxation of a slab in our DFT code, 5 runs (32 to 104 atoms): 37 to 727 s each on 16 vCPUs (AMD EPYC).", "r²SCAN+rVV10 single point of a slab in our DFT code, 5 runs (32 to 104 atoms): 16 to 139 s each on 16 vCPUs (AMD EPYC, Intel Xeon)."]}